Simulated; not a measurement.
{"material": "Pm-3m HoHg(110) on R-3m RbLaS₂(10-14)", "family": "metals on semiconductors and insulators", "design": {"substrate": "RbLaS2", "film": "HoHg", "fit": 1}, "method": "One abrupt interface between two stoichiometric slabs in vacuum, at 0 K, with the film strained to the substrate. Indices are on the axes of each space group's standard setting. Each crystal was relaxed beforehand in r²SCAN+rVV10 in VASP. The learned potential PET-MAD ranked its faces and endings, and with D3 chose the arrangement, and but for magnetic metals and some other magnets set the film's thinning and inner displacements and each slab's far face, which DFT holds as they are. r²SCAN+rVV10 in our DFT code (PAW, 480 eV, dipole correction) relaxed up to 6 Å on each side of the interface, and the same atoms of each slab alone, for up to three pairs of endings. The values are those of the pair with the highest work of separation less the cost of its two cuts, which is the potential's less what the bare slabs gain in DFT. Band edges are those of the unstrained bulk crystals in HSE06, plus any spin–orbit shift from r²SCAN in VASP, lined up by the atoms' potentials in each slab's middle, and followed to the interface along any field there.", "check_against_measurements": {"summary": "The barriers were compared with published measurements on 249 pairs, whatever face was measured and with a pair's two barriers related by its measured gap, and were 0.45 eV off for electrons and 0.53 for holes (root mean square), with the largest misses on wide gaps. Their differences between two substrates under one metal beat predicting none, though for electrons only narrowly without the gaps of over 5 eV, but those between two metals on one substrate didn't: they were 0.44 eV off against 0.38, though 70% of those measured at 0.2 eV or more had the right sign. The works were compared with those of 62 pairs, mostly from liquid drops on ceramics or glass and then raised by 28% (the median by which the solid metals' calculated surface energies exceed their liquids' measured surface tensions), and were 0.76 J/m² too high on average, most of all on nitrides, SiC and diamond, and their differences were worse than predicting none (1.04 against 0.54 J/m²). The dipole is unchecked. Where two metals' barriers were calculated to differ by 0.65 eV or more, the measured difference was typically a third of that, so a ranking of metals is the calculation's, and may not hold in real contacts. The 25 electron barriers that were calculated at 0.6 eV or less, with 1.5 eV or more for holes, were 0.5 eV too low on average. About a fifth of the library was added after this comparison: most of its magnets, ordered alloys and semimetals, every crystal of over 24 atoms, and those with Pr, Nd or a noble gas. Eleven electron barriers with those metals, seven of them Cr's, were then 0.77 eV off, or 0.43 without Cr on BN, which was 2.2 eV too low. Three more were stopped unfinished.", "properties": {"electron barrier": {"bar": "missed, with an error in a change of substrate of 0.63 eV, against a bar of 0.40 and 1.31 for predicting no change", "least_change_taken_as_resolved": "0.65 eV"}, "hole barrier": {"bar": "missed, with an error in a change of substrate of 0.80 eV, against a bar of 0.40 and 1.71 for predicting no change", "least_change_taken_as_resolved": "0.8 eV"}}, "failed": {"a barrier's change between two metals on one substrate": "an error of 0.44 eV, against a bar of 0.40 and 0.38 for predicting no change", "work of separation": "an error in a change of 1.04 J/m², against a bar of 0.45 and 0.54 for predicting no change"}}, "known_limit": "Against measurements of liquid metals on crystals with a gap, this method's works of separation did worse than predicting no change. They are those of ideal, clean faces, and can be many times the measured ones, above all on diamond, SiC and nitrides. Where our DFT code holds a lanthanide's 4f shell in the core, it uses pslibrary's PAW files with an added f projector. That projector was set by agreement with VASP, so a repeat in VASP isn't wholly independent. Our DFT code often warns that a k-mesh, which is shifted off Γ, lacks the crystal's symmetry. For 107 bulk crystals with that warning, the HSE06 gaps were within 0.1 eV of VASP's. Its effect on the slabs is untested.", "warnings": ["The 4f electrons of Ho are held in the core, as for a trivalent atom, by pslibrary's PAW files with an added f projector that was set by agreement with VASP.", "Nothing tests how far the two crystals would react in time, or whether this interface could be grown. Other faces, endings or oxygen contents can give very different values."], "substrate": {"formula": "RbLaS2", "space_group": "R-3m", "lattice_lengths_A": [4.295, 4.295, 22.82], "face": "(10-14)", "cells_in_the_ending": 1, "outer_planes_before_relaxing": "RbLaS, S at 0.4 Å", "on_the_relaxed_bare_face": "each element's outermost atom lies at a depth of 0.0 Å for Rb, 0.0 Å for S and 0.3 Å for La", "hse06_gap_eV": 3.43, "r2scan_rvv10_gap_without_spin_orbit_coupling_eV": 2.92, "spin_orbit_coupling_included": true, "bare_ionisation_energy_eV": 5.3, "bare_electron_affinity_eV": 1.87}, "film": {"formula": "HoHg", "space_group": "Pm-3m", "lattice_lengths_A": [3.66, 3.66, 3.66], "face": "(110)", "cells_in_the_ending": 1, "outer_planes_before_relaxing": "HoHg, HoHg at 2.6 Å", "on_the_relaxed_bare_face": "each element's outermost atom lies at a depth of 0.0 Å for Ho and 0.0 Å for Hg", "note": "The lattice lengths are the unstrained crystal's, and the bare levels the strained film's.", "bare_work_function_eV": 3.81}, "fit": "6 cells of HoHg(110) on 3 of RbLaS₂(10-14), with [1-12] along [20-2-1], in 117.0 Å² and 132 atoms; the film is strained by +1.6% and +1.3% in the plane and −1.0% along its normal", "values": {"electron_barrier_eV": 0.34, "hole_barrier_eV": 3.08, "work_of_separation_J_per_m2": 0.76, "shortest_distance_across_A": 2.78, "interface_dipole_eV": 1.6}, "standard_errors": {}, "definitions": {"electron_barrier_eV": "The substrate's conduction edge less the Fermi level.", "hole_barrier_eV": "The Fermi level less the substrate's valence edge.", "work_of_separation_J_per_m2": "The energy to part the interface into two relaxed slabs, with the film still strained.", "shortest_distance_across_A": "The shortest distance between an atom of the substrate and one of the film.", "interface_dipole_eV": "How far joining raises the film's levels against the substrate's, from where a common vacuum level puts them."}, "search": ["the learned potential PET-MAD, with D3's dispersion, relaxed 32 placings, and has a work of separation of 0.81 J/m² for this one", "RbLaS₂ ends, before relaxing and in one cell of its face, in RbLaS, S at 0.4 Å", "HoHg ends, before relaxing and in one cell of its face, in HoHg, HoHg at 2.6 Å", "the potential has no spin, and was given Y in place of Ho"], "other_endings": [], "bonding": "shortest distance across 2.78 Å (Ho–S, the film's atom first); contacts within 1.17 times their covalent radii and 0.7 Å of both atoms' shortest: Ho–S 5.1 per nm² at 2.78–2.91 Å, Hg–La 3.4 per nm² at 3.23–3.87 Å, Ho–La 1.7 per nm² at 3.40–3.56 Å, Hg–Rb 2.6 per nm² at 3.47–3.88 Å", "structure": {"cell_A": [[0.0, 9.081, 0.0], [-12.886, 0.0, 0.0], [0.0, 0.0, 43.2]], "symbols": "S Rb La S S Rb La S S Rb La S S Rb La S S Rb La S S Rb La S S Rb La S S Rb La S S Rb La S S Rb La S S Rb La S S Rb La S S Rb La S S Rb La S S Rb La S S Rb La S S Rb La S S Rb La S Ho Hg Ho Hg Ho Hg Ho Hg Ho Hg Ho Hg Ho Hg Ho Hg Ho Hg Ho Hg Ho Hg Ho Hg Ho Hg Ho Hg Ho Hg Ho Hg Ho Hg Ho Hg Ho Hg Ho Hg Ho Hg Ho Hg Ho Hg Ho Hg Ho Hg Ho Hg Ho Hg Ho Hg Ho Hg Ho Hg", "substrate_atoms": 72, "positions_from_the_learned_potential_A": [[-8.59, 1.54, 7.05], [-6.44, 7.98, 7.07], [-6.44, 3.35, 7.35], [-4.29, 5.35, 7.4], [-6.44, 3.54, 10.14], [-4.29, 0.94, 10.3], [-4.3, 5.53, 10.27], [-6.45, 7.47, 10.47], [-8.59, 5.57, 13.19], [-6.44, 2.99, 13.4], [-6.44, 7.53, 13.4], [-4.3, 0.4, 13.6], [-6.44, 7.6, 16.31], [-4.3, 5.02, 16.51], [-4.3, 0.48, 16.51], [-6.44, 2.43, 16.72], [-8.64, 0.54, 19.42], [-6.38, 7.05, 19.58], [-6.47, 2.45, 19.59], [-4.31, 4.36, 19.93], [-6.7, 2.4, 22.63], [-8.82, 8.99, 22.55], [-8.49, 4.68, 22.61], [-6.27, 6.62, 22.89], [-4.29, 1.54, 7.05], [-2.14, 7.98, 7.07], [-2.15, 3.35, 7.35], [-12.88, 5.35, 7.4], [-2.15, 3.54, 10.14], [-12.89, 0.94, 10.3], [-0.0, 5.53, 10.27], [-2.15, 7.47, 10.47], [-4.3, 5.57, 13.19], [-2.15, 2.99, 13.4], [-2.15, 7.53, 13.4], [-0.0, 0.4, 13.6], [-2.15, 7.6, 16.31], [-0.0, 5.02, 16.51], [-0.0, 0.48, 16.51], [-2.15, 2.43, 16.72], [-4.28, 0.55, 19.44], [-2.22, 7.0, 19.66], [-2.12, 2.5, 19.61], [-0.03, 4.52, 19.89], [-1.96, 2.42, 22.67], [-4.06, 9.06, 22.6], [-4.43, 4.27, 22.8], [-2.35, 6.19, 23.15], [-12.88, 1.54, 7.05], [-10.73, 7.98, 7.07], [-10.74, 3.35, 7.35], [-8.59, 5.35, 7.4], [-10.74, 3.54, 10.14], [-8.59, 0.94, 10.3], [-8.59, 5.53, 10.27], [-10.74, 7.47, 10.47], [-12.89, 5.57, 13.19], [-10.74, 2.99, 13.4], [-10.74, 7.53, 13.4], [-8.59, 0.4, 13.6], [-10.74, 7.6, 16.31], [-8.59, 5.02, 16.51], [-8.59, 0.48, 16.51], [-10.74, 2.43, 16.72], [-12.87, 0.54, 19.43], [-10.75, 7.05, 19.5], [-10.73, 2.57, 19.59], [-8.55, 4.52, 19.79], [-10.64, 2.73, 22.47], [-12.74, 9.05, 22.49], [-12.88, 4.53, 22.8], [-10.73, 6.42, 23.58], [-7.66, 1.94, 36.12], [-6.58, 4.96, 36.15], [-5.51, 3.44, 33.54], [-8.73, 3.45, 33.55], [-7.65, 1.93, 30.93], [-6.58, 4.96, 30.93], [-5.49, 3.48, 28.34], [-8.67, 3.41, 28.33], [-7.48, 1.97, 25.36], [-6.73, 4.82, 25.84], [-1.21, 1.94, 36.12], [-0.14, 4.96, 36.15], [-11.95, 3.44, 33.54], [-2.29, 3.45, 33.55], [-1.21, 1.93, 30.93], [-0.14, 4.96, 30.93], [-11.93, 3.37, 28.42], [-2.25, 3.41, 28.26], [-1.34, 2.02, 25.4], [-0.1, 4.78, 26.03], [-9.8, 4.96, 36.12], [-8.73, 7.99, 36.15], [-7.65, 6.47, 33.54], [-10.88, 6.48, 33.55], [-9.8, 4.96, 30.93], [-8.73, 7.99, 30.93], [-7.64, 6.51, 28.37], [-10.86, 6.48, 28.34], [-9.83, 4.87, 25.87], [-8.67, 8.13, 25.94], [-3.36, 4.96, 36.12], [-2.29, 7.99, 36.15], [-1.21, 6.47, 33.54], [-4.43, 6.48, 33.55], [-3.36, 4.96, 30.93], [-2.28, 7.99, 30.93], [-1.21, 6.49, 28.42], [-4.46, 6.54, 28.26], [-3.05, 5.24, 25.76], [-2.23, 8.21, 25.82], [-11.95, 7.99, 36.12], [-10.88, 1.94, 36.15], [-9.8, 0.42, 33.54], [-0.14, 0.43, 33.55], [-11.95, 7.99, 30.93], [-10.87, 1.93, 30.93], [-9.82, 0.46, 28.31], [-0.19, 0.44, 28.28], [-11.96, 7.83, 25.76], [-11.01, 1.82, 25.76], [-5.51, 7.99, 36.12], [-4.44, 1.94, 36.15], [-3.36, 0.42, 33.54], [-6.58, 0.43, 33.55], [-5.51, 7.99, 30.93], [-4.43, 1.93, 30.93], [-3.42, 0.44, 28.25], [-6.58, 0.48, 28.18], [-5.71, 7.65, 25.41], [-4.39, 2.21, 25.77]], "relaxed_positions_A": [[-8.59, 1.54, 7.05], [-6.44, 7.98, 7.07], [-6.44, 3.35, 7.35], [-4.29, 5.35, 7.4], [-6.44, 3.54, 10.14], [-4.29, 0.94, 10.3], [-4.3, 5.53, 10.27], [-6.45, 7.47, 10.47], [-8.59, 5.57, 13.19], [-6.44, 2.99, 13.4], [-6.44, 7.53, 13.4], [-4.3, 0.4, 13.6], [-6.44, 7.6, 16.31], [-4.3, 5.02, 16.51], [-4.3, 0.48, 16.51], [-6.44, 2.43, 16.72], [-8.63, 0.53, 19.39], [-6.37, 7.04, 19.61], [-6.47, 2.44, 19.64], [-4.34, 4.35, 19.93], [-6.7, 2.39, 22.63], [-8.83, 8.99, 22.56], [-8.48, 4.69, 22.63], [-6.3, 6.63, 22.88], [-4.29, 1.54, 7.05], [-2.14, 7.98, 7.07], [-2.15, 3.35, 7.35], [-12.88, 5.35, 7.4], [-2.15, 3.54, 10.14], [-12.89, 0.94, 10.3], [-0.0, 5.53, 10.27], [-2.15, 7.47, 10.47], [-4.3, 5.57, 13.19], [-2.15, 2.99, 13.4], [-2.15, 7.53, 13.4], [0.0, 0.4, 13.6], [-2.15, 7.6, 16.31], [0.0, 5.02, 16.51], [0.0, 0.48, 16.51], [-2.15, 2.43, 16.72], [-4.27, 0.55, 19.43], [-2.23, 6.99, 19.7], [-2.13, 2.51, 19.67], [-0.03, 4.52, 19.87], [-1.94, 2.41, 22.65], [-4.07, 9.06, 22.65], [-4.43, 4.25, 22.83], [-2.39, 6.15, 23.09], [-12.88, 1.54, 7.05], [-10.73, 7.98, 7.07], [-10.74, 3.35, 7.35], [-8.59, 5.35, 7.4], [-10.74, 3.54, 10.14], [-8.59, 0.94, 10.3], [-8.59, 5.53, 10.27], [-10.74, 7.47, 10.47], [-12.89, 5.57, 13.19], [-10.74, 2.99, 13.4], [-10.74, 7.53, 13.4], [-8.59, 0.4, 13.6], [-10.74, 7.6, 16.31], [-8.59, 5.02, 16.51], [-8.59, 0.48, 16.51], [-10.74, 2.43, 16.72], [-12.87, 0.54, 19.4], [-10.75, 7.04, 19.54], [-10.74, 2.57, 19.61], [-8.53, 4.51, 19.78], [-10.64, 2.77, 22.41], [-12.74, 9.04, 22.51], [-12.88, 4.54, 22.82], [-10.74, 6.42, 23.63], [-7.64, 1.94, 36.01], [-6.57, 4.97, 36.04], [-5.49, 3.45, 33.42], [-8.71, 3.46, 33.44], [-7.64, 1.94, 30.82], [-6.56, 4.97, 30.82], [-5.46, 3.5, 28.31], [-8.6, 3.4, 28.26], [-7.43, 1.96, 25.41], [-6.76, 4.83, 25.87], [-1.2, 1.94, 36.01], [-0.13, 4.97, 36.04], [-11.93, 3.45, 33.42], [-2.27, 3.46, 33.44], [-1.19, 1.94, 30.82], [-0.12, 4.97, 30.82], [-11.9, 3.38, 28.38], [-2.22, 3.4, 28.18], [-1.37, 2.04, 25.43], [-0.14, 4.79, 26.03], [-9.79, 4.97, 36.01], [-8.72, 8.0, 36.04], [-7.64, 6.48, 33.42], [-10.86, 6.49, 33.44], [-9.79, 4.97, 30.82], [-8.71, 7.99, 30.82], [-7.64, 6.52, 28.33], [-10.85, 6.49, 28.34], [-9.86, 4.89, 25.9], [-8.66, 8.15, 25.93], [-3.35, 4.97, 36.01], [-2.27, 8.0, 36.04], [-1.2, 6.48, 33.42], [-4.42, 6.49, 33.44], [-3.34, 4.97, 30.82], [-2.27, 7.99, 30.82], [-1.19, 6.5, 28.38], [-4.44, 6.55, 28.25], [-3.04, 5.26, 25.76], [-2.18, 8.18, 25.82], [-11.94, 8.0, 36.01], [-10.86, 1.95, 36.04], [-9.79, 0.43, 33.42], [-0.12, 0.43, 33.44], [-11.93, 7.99, 30.82], [-10.86, 1.94, 30.82], [-9.82, 0.49, 28.26], [-0.2, 0.46, 28.22], [-11.94, 7.86, 25.82], [-11.02, 1.85, 25.78], [-5.49, 8.0, 36.01], [-4.42, 1.95, 36.04], [-3.34, 0.43, 33.42], [-6.57, 0.43, 33.44], [-5.49, 7.99, 30.82], [-4.42, 1.94, 30.82], [-3.42, 0.44, 28.18], [-6.57, 0.48, 28.14], [-5.75, 7.61, 25.43], [-4.38, 2.24, 25.79]], "largest_force_eV_per_A": 0.071}, "run_times": ["structure search with the learned potential PET-MAD and D3 (132 atoms): 174 s on 16 vCPUs (AMD EPYC).", "r²SCAN+rVV10 potentials and edges of a bulk crystal in our DFT code (4 atoms): 6 s on 16 vCPUs (AMD EPYC).", "HSE06 band edges of a bulk crystal in our DFT code (4 atoms): 11 s on 16 vCPUs (AMD EPYC).", "r²SCAN+rVV10 relaxation of a slab in our DFT code, 3 runs (60 to 132 atoms): 71 to 419 s each on 16 vCPUs (AMD EPYC, Intel Xeon).", "r²SCAN+rVV10 single point of a slab in our DFT code (132 atoms): 318 s on 60 vCPUs (Intel Xeon).", "r²SCAN+rVV10 single point of a slab in our DFT code, 2 runs (60 to 72 atoms): 96 to 128 s each on 16 vCPUs (AMD EPYC)."]}